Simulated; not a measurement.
{"material": "P4/mmm TaRu(101) on Fm-3m PbTe(100)", "family": "metals on semiconductors and insulators", "design": {"substrate": "PbTe", "film": "TaRu", "fit": 1}, "method": "One abrupt interface between two stoichiometric slabs in vacuum, at 0 K, with the film strained to the substrate. Indices are on the axes of each space group's standard setting. Each crystal was relaxed beforehand in r²SCAN+rVV10 in VASP. The learned potential PET-MAD ranked its faces and endings, and with D3 chose the arrangement, and but for magnetic metals and some other magnets set the film's thinning and inner displacements and each slab's far face, which DFT holds as they are. r²SCAN+rVV10 in our DFT code (PAW, 480 eV, dipole correction) relaxed up to 6 Å on each side of the interface, and the same atoms of each slab alone, for up to three pairs of endings. The values are those of the pair with the highest work of separation less the cost of its two cuts, which is the potential's less what the bare slabs gain in DFT. Band edges are those of the unstrained bulk crystals in HSE06, plus any spin–orbit shift, lined up by the atoms' potentials in each slab's middle, and followed to the interface along any field there. The spin–orbit shifts of PbTe are HSE06's own, on that build. They're how far the whole zone's edges move, against the mean potential, when the coupling is turned on.", "check_against_measurements": {"summary": "The barriers were compared with published measurements on 249 pairs, whatever face was measured and with a pair's two barriers related by its measured gap, and were 0.45 eV off for electrons and 0.53 for holes (root mean square), with the largest misses on wide gaps. Their differences between two substrates under one metal beat predicting none, though for electrons only narrowly without the gaps of over 5 eV, but those between two metals on one substrate didn't: they were 0.44 eV off against 0.38, though 70% of those measured at 0.2 eV or more had the right sign. The works were compared with those of 62 pairs, mostly from liquid drops on ceramics or glass and then raised by 28% (the median by which the solid metals' calculated surface energies exceed their liquids' measured surface tensions), and were 0.76 J/m² too high on average, most of all on nitrides, SiC and diamond, and their differences were worse than predicting none (1.04 against 0.54 J/m²). The dipole is unchecked. Where two metals' barriers were calculated to differ by 0.65 eV or more, the measured difference was typically a third of that, so a ranking of metals is the calculation's, and may not hold in real contacts. The 25 electron barriers that were calculated at 0.6 eV or less, with 1.5 eV or more for holes, were 0.5 eV too low on average. About a fifth of the library was added after this comparison: most of its magnets, ordered alloys and semimetals, every crystal of over 24 atoms, and those with Pr, Nd or a noble gas. Eleven electron barriers with those metals, seven of them Cr's, were then 0.77 eV off, or 0.43 without Cr on BN, which was 2.2 eV too low. Three more were stopped unfinished.", "properties": {"electron barrier": {"bar": "missed, with an error in a change of substrate of 0.63 eV, against a bar of 0.40 and 1.31 for predicting no change", "least_change_taken_as_resolved": "0.65 eV"}, "hole barrier": {"bar": "missed, with an error in a change of substrate of 0.80 eV, against a bar of 0.40 and 1.71 for predicting no change", "least_change_taken_as_resolved": "0.8 eV"}}, "failed": {"a barrier's change between two metals on one substrate": "an error of 0.44 eV, against a bar of 0.40 and 0.38 for predicting no change", "work of separation": "an error in a change of 1.04 J/m², against a bar of 0.45 and 0.54 for predicting no change"}}, "known_limit": "Against measurements of liquid metals on crystals with a gap, this method's works of separation did worse than predicting no change. They are those of ideal, clean faces, and can be many times the measured ones, above all on diamond, SiC and nitrides. Our DFT code often warns that a k-mesh, which is shifted off Γ, lacks the crystal's symmetry. For 107 bulk crystals with that warning, the HSE06 gaps were within 0.1 eV of VASP's. Its effect on the slabs is untested.", "warnings": ["Nothing tests how far the two crystals would react in time, or whether this interface could be grown. Other faces, endings or oxygen contents can give very different values."], "caution": "Some of these results are doubtful; see the notes after them.", "substrate": {"formula": "PbTe", "space_group": "Fm-3m", "lattice_lengths_A": [6.508, 6.508, 6.508], "face": "(100)", "cells_in_the_ending": 1, "outer_planes_before_relaxing": "PbTe, PbTe at 3.3 Å", "on_the_relaxed_bare_face": "each element's outermost atom lies at a depth of 0.0 Å for Te and 0.2 Å for Pb", "hse06_gap_eV": 0.2, "r2scan_rvv10_gap_without_spin_orbit_coupling_eV": 1.03, "spin_orbit_coupling_included": true, "bare_ionisation_energy_eV": 4.72, "bare_electron_affinity_eV": 4.52}, "film": {"formula": "TaRu", "space_group": "P4/mmm", "lattice_lengths_A": [3.042, 3.042, 3.378], "face": "(101)", "cells_in_the_ending": 1, "outer_planes_before_relaxing": "TaRu, TaRu at 2.3 Å", "on_the_relaxed_bare_face": "each element's outermost atom lies at a depth of 0.0 Å for Ta and 0.2 Å for Ru", "note": "The lattice lengths are the unstrained crystal's, and the bare levels the strained film's.", "bare_work_function_eV": 4.63}, "fit": "3 cells of TaRu(101) on 2 of PbTe(100), with [10-1] along [011], in 42.4 Å² and 64 atoms; the film is strained by +1.2% and +0.9% in the plane and −1.1% along its normal", "values": {"electron_barrier_eV": -0.1, "hole_barrier_eV": 0.3, "work_of_separation_J_per_m2": 1.85, "shortest_distance_across_A": 2.8, "interface_dipole_eV": 0.21}, "standard_errors": {"electron_barrier_eV": 0.1, "hole_barrier_eV": 0.1, "interface_dipole_eV": 0.1}, "definitions": {"electron_barrier_eV": "The substrate's conduction edge less the Fermi level.", "hole_barrier_eV": "The Fermi level less the substrate's valence edge.", "work_of_separation_J_per_m2": "The energy to part the interface into two relaxed slabs, with the film still strained.", "shortest_distance_across_A": "The shortest distance between an atom of the substrate and one of the film.", "interface_dipole_eV": "How far joining raises the film's levels against the substrate's, from where a common vacuum level puts them.", "standard_errors": "Rough allowances for tied endings, a field in a slab, charge in r²SCAN's bands or a semimetal's gap on the k-mesh. They aren't statistical, and leave out the method's own error."}, "search": ["the learned potential PET-MAD, with D3's dispersion, relaxed 32 placings, and has a work of separation of 2.10 J/m² for this one", "PbTe ends, before relaxing and in one cell of its face, in PbTe, PbTe at 3.3 Å", "TaRu ends, before relaxing and in one cell of its face, in TaRu, TaRu at 2.3 Å"], "other_endings": [], "bonding": "shortest distance across 2.80 Å (Ta–Te, the film's atom first); contacts within 1.17 times their covalent radii and 0.7 Å of both atoms' shortest: Ta–Te 7.1 per nm² at 2.80–2.90 Å, Ru–Pb 4.7 per nm² at 2.84 Å, Ru–Te 2.4 per nm² at 3.24 Å, Ta–Pb 4.7 per nm² at 3.42 Å", "structure": {"cell_A": [[4.602, 0.0, 0.0], [0.0, 9.203, 0.0], [0.0, 0.0, 48.0]], "symbols": "Pb Te Pb Te Pb Te Pb Te Pb Te Pb Te Pb Te Pb Te Pb Te Pb Te Pb Te Pb Te Pb Te Pb Te Ta Ru Ta Ru Ta Ru Ta Ru Ta Ru Ta Ru Ta Ru Ta Ru Ta Ru Ta Ru Ta Ru Ta Ru Ta Ru Ta Ru Ta Ru Ta Ru Ta Ru Ta Ru", "substrate_atoms": 28, "positions_from_the_learned_potential_A": [[4.6, 0.01, 7.42], [2.3, 2.3, 7.27], [2.3, 2.3, 10.4], [4.6, 9.2, 10.49], [0.0, 0.0, 13.79], [2.3, 2.3, 13.79], [2.3, 2.3, 17.04], [0.0, 0.0, 17.04], [0.0, 0.0, 20.3], [2.3, 2.3, 20.3], [2.41, 2.3, 23.46], [4.6, 0.01, 23.39], [1.79, 9.05, 26.99], [4.19, 2.3, 27.19], [4.6, 4.61, 7.42], [2.3, 6.9, 7.27], [2.3, 6.9, 10.4], [4.6, 4.6, 10.49], [0.0, 4.6, 13.79], [2.3, 6.9, 13.79], [2.3, 6.9, 17.04], [0.0, 4.6, 17.04], [0.0, 4.6, 20.3], [2.3, 6.9, 20.3], [2.42, 6.9, 23.45], [0.0, 4.59, 23.39], [1.79, 4.75, 26.99], [4.01, 6.9, 26.5], [1.93, 3.84, 40.73], [4.24, 5.38, 40.53], [4.23, 3.84, 38.52], [1.94, 5.38, 38.49], [1.88, 3.84, 36.25], [4.18, 5.37, 36.25], [4.07, 3.84, 33.95], [1.82, 5.38, 34.13], [1.35, 3.82, 31.81], [3.59, 5.38, 31.71], [3.62, 3.87, 29.5], [1.28, 5.35, 29.75], [1.93, 6.91, 40.73], [4.24, 8.44, 40.53], [4.23, 6.91, 38.52], [1.94, 8.44, 38.49], [1.88, 6.91, 36.25], [4.18, 8.44, 36.25], [4.07, 6.91, 33.95], [1.82, 8.44, 34.13], [1.38, 6.9, 31.79], [3.59, 8.42, 31.71], [3.65, 6.9, 29.26], [1.28, 8.45, 29.74], [1.93, 0.78, 40.73], [4.24, 2.31, 40.53], [4.23, 0.77, 38.52], [1.94, 2.31, 38.49], [1.88, 0.77, 36.25], [4.18, 2.31, 36.25], [4.07, 0.78, 33.95], [1.83, 2.3, 34.14], [1.35, 0.77, 31.8], [3.55, 2.3, 31.66], [3.62, 0.72, 29.49], [1.26, 2.3, 29.73]], "relaxed_positions_A": [[4.6, 0.01, 7.42], [2.3, 2.3, 7.27], [2.3, 2.3, 10.4], [4.6, 9.2, 10.49], [0.0, 0.0, 13.79], [2.3, 2.3, 13.79], [2.3, 2.3, 17.04], [0.0, 0.0, 17.04], [0.0, 0.0, 20.3], [2.3, 2.3, 20.3], [2.33, 2.3, 23.38], [4.58, 0.02, 23.42], [1.62, 9.06, 27.01], [4.02, 2.3, 27.18], [4.6, 4.61, 7.42], [2.3, 6.9, 7.27], [2.3, 6.9, 10.4], [4.6, 4.6, 10.49], [0.0, 4.6, 13.79], [2.3, 6.9, 13.79], [2.3, 6.9, 17.04], [0.0, 4.6, 17.04], [0.0, 4.6, 20.3], [2.3, 6.9, 20.3], [2.33, 6.9, 23.38], [-0.02, 4.58, 23.42], [1.62, 4.74, 27.01], [3.91, 6.9, 26.58], [1.94, 3.84, 40.8], [4.26, 5.37, 40.61], [4.24, 3.83, 38.59], [1.95, 5.37, 38.56], [1.89, 3.83, 36.32], [4.19, 5.37, 36.32], [4.11, 3.83, 34.01], [1.88, 5.37, 34.23], [1.4, 3.84, 31.9], [3.65, 5.39, 31.75], [3.69, 3.86, 29.6], [1.36, 5.33, 29.78], [1.94, 6.9, 40.8], [4.26, 8.44, 40.61], [4.24, 6.9, 38.59], [1.95, 8.44, 38.56], [1.89, 6.9, 36.32], [4.19, 8.44, 36.32], [4.12, 6.9, 34.01], [1.88, 8.43, 34.23], [1.42, 6.9, 31.86], [3.65, 8.42, 31.75], [3.72, 6.9, 29.38], [1.36, 8.47, 29.78], [1.94, 0.77, 40.8], [4.26, 2.3, 40.61], [4.24, 0.77, 38.59], [1.95, 2.3, 38.56], [1.89, 0.77, 36.32], [4.19, 2.3, 36.32], [4.11, 0.76, 34.01], [1.88, 2.3, 34.22], [1.4, 0.76, 31.9], [3.62, 2.3, 31.72], [3.69, 0.74, 29.6], [1.34, 2.3, 29.79]], "largest_force_eV_per_A": 0.073}, "notes_on_the_results": {"warnings": ["Spin–orbit coupling may close or invert PbTe's gap, so its edges may be out by a few tenths of an eV.", "A negative barrier's size isn't reliable, since the edges were corrected after the charge had settled, and the k-mesh misses the band's extremum. It means that there is little or no barrier, and that the other is about the gap.", "The joined cell has rearranged, moving an atom of Te in PbTe by 1.8 Å, and another search could end elsewhere.", "The comparison with measurements had no search of the whole zone, and took every spin–orbit shift from r²SCAN, so it doesn't test how the edges of PbTe are found here."]}, "run_times": ["structure search with the learned potential PET-MAD and D3 (64 atoms): 113 s on 16 vCPUs (AMD EPYC).", "r²SCAN+rVV10 potentials and edges of a bulk crystal in our DFT code (2 atoms): 8 s on 16 vCPUs (Intel Xeon).", "HSE06 band edges of a bulk crystal in our DFT code (2 atoms): 7 s on 16 vCPUs (AMD EPYC).", "r²SCAN+rVV10 relaxation of a slab in our DFT code, 3 runs (28 to 64 atoms): 36 to 258 s each on 16 vCPUs (Intel Xeon).", "r²SCAN+rVV10 single point of a slab in our DFT code, 3 runs (28 to 64 atoms): 42 to 465 s each on 16 vCPUs (Intel Xeon).", "HSE06 band edges of PbTe, at listed points and over the zone, in our DFT code (2 atoms): 8 s on 16 vCPUs (AMD EPYC).", "HSE06 band edges of PbTe over the zone, without and with spin–orbit coupling, each started from r²SCAN, in our DFT code (2 atoms): 23 s on 16 vCPUs (Intel Xeon)."]}